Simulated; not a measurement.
{"series": "Ordered monolayers: R = ethyl; hydroxylated α-Al₂O₃(0001), with 15.3 bridging OH per nm²; 3.41 molecules per nm²", "what_changes": "the head", "about": "These values are gathered from the members' own records, and the series may have further members that aren't given here. A pair of members is compared in the methods that have both. The methods disagree on it if two put it in opposite orders, each by more than any stated margin, and it's otherwise too close to tell if one is within that margin. Signs are counted likewise. A percentage is null where the mean size is within the margin. Agreement between methods doesn't show that they're right.", "quantities": [{"quantity": "the energy of the equation, per molecule, in eV", "methods_and_checks": ["Plane-wave PAW DFT in VASP 6.6.1, at 0 K with no vibrations. rev-vdW-DF2 relaxed the structures, and r²SCAN+rVV10, optB88-vdW and BEEF-vdW are single points on those. These calculations missed our marks against measured monolayers, as their changes of work function are off by 69 to 87%, mostly too negative, and their energies are unchecked. A second, harder search of 55 random layers found a packing over 0.1 eV lower for 3 of them, by up to 0.3 eV (16%). It moved their changes of work function, which depend strongly on the packing, by about 0.14 eV (12%) on average, and by up to 1.6 eV."], "members": [{"member": "O–H* + R–Si(OH)₃ → O–Si(OH)₂R* + H₂O", "rev-vdW-DF2": -0.68, "r²SCAN+rVV10": -0.69, "optB88-vdW": -0.82, "BEEF-vdW": -0.21}, {"member": "O–H* + R–SiMe₂(NMe₂) → O–SiMe₂R* + HNMe₂", "note": "This layer is overcrowded: in rev-vdW-DF2 that of 2.56 per nm², at -0.58 eV a molecule, is lower even per area.", "rev-vdW-DF2": 0.23, "r²SCAN+rVV10": 0.11, "optB88-vdW": 0.06, "BEEF-vdW": 0.76}], "agreement": {"margin": 0.1, "all methods": {"on_each_member's_sign": {"agree": 1, "disagree": 0, "too_close_to_tell": 1}, "on_each_pair's_order": {"agree": 1, "disagree": 0}}, "r²SCAN+rVV10 against rev-vdW-DF2": {"on_each_member's_sign": {"agree": 2, "disagree": 0}, "on_each_pair's_order": {"agree": 1, "disagree": 0}, "mean_difference": -0.065, "mean_absolute_difference_as_percent_of_the_mean_size": 14.3, "mean_absolute_difference_in_changes_between_members_as_percent_of_their_mean_size": 12.1}, "optB88-vdW against rev-vdW-DF2": {"on_each_member's_sign": {"agree": 1, "disagree": 0, "too_close_to_tell": 1}, "on_each_pair's_order": {"agree": 1, "disagree": 0}, "mean_difference": -0.155, "mean_absolute_difference_as_percent_of_the_mean_size": 34.1, "mean_absolute_difference_in_changes_between_members_as_percent_of_their_mean_size": 3.3}, "BEEF-vdW against rev-vdW-DF2": {"on_each_member's_sign": {"agree": 2, "disagree": 0}, "on_each_pair's_order": {"agree": 1, "disagree": 0}, "mean_difference": 0.5, "mean_absolute_difference_as_percent_of_the_mean_size": 109.9, "mean_absolute_difference_in_changes_between_members_as_percent_of_their_mean_size": 6.6}}}, {"quantity": "the change of work function, in eV", "methods_and_checks": ["Plane-wave PAW DFT in VASP 6.6.1, at 0 K with no vibrations. rev-vdW-DF2 relaxed the structures, and r²SCAN+rVV10, optB88-vdW and BEEF-vdW are single points on those. These calculations missed our marks against measured monolayers, as their changes of work function are off by 69 to 87%, mostly too negative, and their energies are unchecked. A second, harder search of 55 random layers found a packing over 0.1 eV lower for 3 of them, by up to 0.3 eV (16%). It moved their changes of work function, which depend strongly on the packing, by about 0.14 eV (12%) on average, and by up to 1.6 eV."], "members": [{"member": "O–H* + R–Si(OH)₃ → O–Si(OH)₂R* + H₂O", "rev-vdW-DF2": 1.42, "r²SCAN+rVV10": 1.49, "optB88-vdW": 1.43, "BEEF-vdW": 1.45}, {"member": "O–H* + R–SiMe₂(NMe₂) → O–SiMe₂R* + HNMe₂", "note": "This layer is overcrowded: in rev-vdW-DF2 that of 2.56 per nm², at -0.58 eV a molecule, is lower even per area.", "rev-vdW-DF2": 0.5, "r²SCAN+rVV10": 0.56, "optB88-vdW": 0.51, "BEEF-vdW": 0.53}], "agreement": {"margin": 0.3, "all methods": {"on_each_member's_sign": {"agree": 2, "disagree": 0}, "on_each_pair's_order": {"agree": 1, "disagree": 0}}, "r²SCAN+rVV10 against rev-vdW-DF2": {"on_each_member's_sign": {"agree": 2, "disagree": 0}, "on_each_pair's_order": {"agree": 1, "disagree": 0}, "mean_difference": 0.065, "mean_absolute_difference_as_percent_of_the_mean_size": 6.8, "mean_absolute_difference_in_changes_between_members_as_percent_of_their_mean_size": 1.1}, "optB88-vdW against rev-vdW-DF2": {"on_each_member's_sign": {"agree": 2, "disagree": 0}, "on_each_pair's_order": {"agree": 1, "disagree": 0}, "mean_difference": 0.01, "mean_absolute_difference_as_percent_of_the_mean_size": 1.0, "mean_absolute_difference_in_changes_between_members_as_percent_of_their_mean_size": 0.0}, "BEEF-vdW against rev-vdW-DF2": {"on_each_member's_sign": {"agree": 2, "disagree": 0}, "on_each_pair's_order": {"agree": 1, "disagree": 0}, "mean_difference": 0.03, "mean_absolute_difference_as_percent_of_the_mean_size": 3.1, "mean_absolute_difference_in_changes_between_members_as_percent_of_their_mean_size": 0.0}}}]}